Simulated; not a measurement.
{"reaction": "Ru(CH2CHCHCH2)(CO)2 + NH3 → RuH(CH2CHCHCH2)(NH2)(CO)2", "what": "Oxidative addition in the gas: the metal inserts into the N–H bond of NH3.", "abbreviations": {"CH2CHCHCH2": "butadiene"}, "about": "One reaction of two uncharged molecules in the gas. The first is a precursor for atomic layer or chemical vapour deposition, a fragment of one or the product of its earlier exchanges, and the other a co-reactant, etchant, by-product or radical that it may meet. Such reactions run where doses overlap, and are only analogues of those on a surface. The reaction was listed by rule, so the same pair may react faster in another way, and its molecules may never have been made. Each is taken as a monomer, though some, such as BH3 and many of Al's, dimerise. Formulas show which atoms are joined, and no multiple bonds.", "method": {"program": "PySCF 2.15.1, in Gaussian basis sets with density fitting. Elements beyond Kr have scalar-relativistic core potentials, and lighter ones no relativity.", "search": "The learned potential OrbMol-v2 searched each molecule's shapes, conformers and spins. It sought the path from random guesses with the bonds half made, and by drawing the free molecules together, and followed each saddle down on both sides. Isomers of one complex are taken to interconvert freely.", "structures": "The lowest few forms of each molecule and the lowest path's saddles were relaxed in ωB97X-D3(BJ), in def2-TZVP with def2-SVP on C and H. So were that path's intermediates, and the reactants' complex and the deepest one where the potential binds them by over 34 kJ/mol, in one whole spin. That functional also gave the harmonic vibrations (by finite differences), the dipoles, the Mayer bond orders and the Hirshfeld charges, whose free atoms are spherical, spin-restricted Hartree–Fock ones.", "energies": "Single points on those structures in def2-TZVPD, with no counterpoise correction. ωB97M-V is the main method, and each molecule has the spin that is lowest in it. Open shells are unrestricted, and so is a singlet saddle, pair's complex or molecule with a partly filled d shell, where ωB97X-D3(BJ) finds that lower. Those states were tested for stability only in that functional, from which the others start. The d⁰ molecules of Cr, Ru and Os were tested too, unless a doubt says otherwise, but are taken as open shells only where all four functionals prefer that by 8 kJ/mol or more, since exact exchange favours it. Other singlet molecules are restricted and untested. r²SCAN has no exact exchange, and usually puts barriers too low. Spin–orbit coupling is left out, but for the levels of free O, OH and halogen atoms, which are from separate first-order PBE0 runs in our DFT code.", "CCSD(T)": "On restricted Hartree–Fock orbitals with a frozen core, in def2-TZVPP, plus MP2's change on going to def2-QZVPP. It isn't extrapolated to a complete basis. Transition metals' outer s and p shells, and the d shells of Ga to Br and In to I, are correlated in these valence bases with no counterpoise correction, which overbinds their saddles and complexes (by up to 26 kJ/mol, or 39%, in a few tests in MP2).", "thermal_terms": "Ideal gases at 1 bar, of rigid rotors with unscaled harmonic vibrations, each in one conformer. The entropy of modes under about 100 cm⁻¹ is damped by Grimme's formula. All the methods share these terms.", "rates": "Transition-state theory from the free reactants over each saddle, with Eckart's tunnelling. That is in series with their meeting, as hard spheres 5 Å across, and with the products' parting, by detailed balance with such a meeting (or for a single product, with its falling apart at kT/h). They're forward rates, in the limit of high pressure, with any complex in a steady state. An error of 10 kJ/mol changes one eightfold at 300 °C. The shared entropies' error can be tenfold too, and isn't in the spread."}, "known_errors": ["Against measurements on small molecules, ωB97M-V missed three of our five marks. Its reaction enthalpies are off by 7 kJ/mol on average (8%) in 27 cases with no transition metal, which passed, and by 20 (24%) in 14 with one, which missed. Its 16 rates of abstraction are off threefold on average, which passed. Its 12 other rates are off twentyfold, and their changes between like cases by 106%, which missed. The worst are its only two of transition metals: Ti(NMe2)4 with NH3 is ten million times too slow, for no known reason, and Fe(CO)4 with H2, which changes spin, 20,000 times too fast. Its 20 activation energies are off by 7 kJ/mol (42%), which missed. In that order CCSD(T), which lacks that Ti case, is off by 6%, 16%, elevenfold, eightfold and 21%. Four more cases have no calculated rate. Nearly all the rates are of silanes and germanes, and none is of Mo, W, Ru, Rh or Ir, nor of an exchange between centres, a silylation, an addition to an oxo or a transfer of O.", "In 47 random cases with a rate, most of them small, a separate search from other random starts gave one over ten times higher in 1 (2%), by 300,000 times, and over ten times lower in 2.", "DFT refines only the potential's lowest saddle for a stage, unless that fails. "], "molecules": {"Ru(CH2CHCHCH2)(CO)2": {"spin": "singlet", "charges_e": ["Ru +0.31"], "dipole_D": 2.43, "symmetry_number": 1}, "NH3": {"spin": "singlet", "reacting_bonds": ["N–H 1.01 Å, order 1.00"], "charges_e": ["N -0.33"], "dipole_D": 1.7, "symmetry_number": 3}, "RuH(CH2CHCHCH2)(NH2)(CO)2": {"search": "This form is from a further search, which started from a like molecule's form. It's 7 kJ/mol under the first search's in ωB97M-V, from which the path was sought.", "spin": "singlet", "reacting_bonds": ["Ru–N 2.11 Å, order 0.73", "Ru–H 1.59 Å, order 0.85"], "charges_e": ["Ru +0.31"], "dipole_D": 2.67, "symmetry_number": 1}}, "the_parted_bond_in_the_product": "N–H 2.57 Å, order 0.00", "reaction_enthalpy_at_298_K_kJ_mol": {"ωB97M-V": 24.0, "PW6B95-D3(BJ)": 35.8, "PBE0-D3(BJ)": 33.7, "r²SCAN-D4": 18.8, "CCSD(T)": 24.1, "range": "17.0 kJ/mol, 62% of their mean size", "signs": "agree"}, "of_which_zero_point_kJ_mol": 1.7, "reaction_entropy_at_298_K_J_mol_K": -149.9, "ωB97M-V_reaction_free_energy_at_1_bar_kJ_mol": {"100 °C": 80.0, "200 °C": 94.7, "300 °C": 109.2, "400 °C": 123.5}, "paths": [{"whole_spin": "singlet", "tries": 240, "path": "The lowest found. A lower one may exist.", "stages": [{"saddle_between": "the reactants' complex and the product, by descents on the potential, whose saddle is like this one", "imaginary_mode_cm-1": "966i", "enthalpy_over_the_free_reactants_at_298_K_kJ_mol": {"ωB97M-V": 88.6, "PW6B95-D3(BJ)": 101.9, "PBE0-D3(BJ)": 93.9, "r²SCAN-D4": 85.2, "CCSD(T)": 81.8, "range": "20.1 kJ/mol, 22% of their mean size", "signs": "agree"}, "of_which_zero_point_kJ_mol": -2.2, "entropy_at_298_K_J_mol_K": -154.6, "parting": ["N–H 1.65 Å, order 0.31"], "forming": ["Ru–N 2.16 Å, order 0.65", "Ru–H 1.59 Å, order 0.60"], "charge_on_the_first_reactants_atoms_e": 0.17, "structure_Å": "Ru 0.00 0.00 0.00; C 0.09 -1.89 -1.08; H -0.92 -2.32 -1.13; H 0.65 -1.96 -2.01; C 0.83 -1.97 0.14; H 1.91 -2.11 0.15; C 0.14 -1.68 1.36; H 0.70 -1.60 2.29; C -1.24 -1.32 1.27; H -1.71 -0.91 2.17; H -1.91 -1.87 0.62; C -1.57 0.64 -1.05; O -2.48 1.05 -1.59; C 1.37 0.83 -1.02; O 2.21 1.31 -1.64; N -0.43 1.72 1.24; H 0.30 2.43 1.29; H -0.64 1.47 2.19; H 0.81 0.63 1.22"}], "lowest_complexes_found": [{"what": "the reactants' complex", "enthalpy_over_the_free_reactants_at_298_K_kJ_mol": {"ωB97M-V": -100.7, "PW6B95-D3(BJ)": -91.4, "PBE0-D3(BJ)": -100.0, "r²SCAN-D4": -100.7, "range": "9.3 kJ/mol, 9% of their mean size", "signs": "agree"}, "entropy_at_298_K_J_mol_K": -146.9, "parting": ["N–H 1.01 Å, order 0.97"], "forming": ["Ru–N 2.23 Å, order 0.35", "Ru–H 2.73 Å, order 0.00"], "charge_on_the_first_reactants_atoms_e": -0.22}]}], "rates": {"°C": [100, 200, 300, 400], "log10_rate_constant_cm3_per_molecule_and_s": {"ωB97M-V": [-26.6, -23.9, -22.1, -20.8], "PW6B95-D3(BJ)": [-28.5, -25.4, -23.3, -21.8], "PBE0-D3(BJ)": [-27.4, -24.5, -22.6, -21.2], "r²SCAN-D4": [-26.1, -23.5, -21.8, -20.5], "CCSD(T)": [-25.7, -23.2, -21.5, -20.3], "range": [2.8, 2.2, 1.8, 1.5]}, "ωB97M-V_log10_chance_per_collision": [-17.4, -14.7, -12.9, -11.7], "ωB97M-V_limited_at_300_°C_by": "a saddle", "ωB97M-V_tunnelling_factor_at_the_highest_saddle": [1.9, 1.5, 1.3, 1.2]}, "doubts": ["A single product has to lose its energy in collisions, so at a reactor's low pressure the rate can be far lower, or the product may fall apart in another way.", "Some of these results are doubtful; see the notes after them."], "notes_on_the_results": {"doubts": ["In ωB97X-D3(BJ) RuH(CH2CHCHCH2)(NH2)(CO)2 has a singlet form at least 128 kJ/mol lower, in which a new C–N bond has formed, so it may not last.", "On the potential the singlet saddle's descent towards the products stops in a strained form, about 26 kJ/mol over them. The way between the two wasn't sought, so the barrier may be higher."]}, "run_times": ["search over shapes, conformers and spins, with the learned potential OrbMol-v2, 3 runs (4 to 19 atoms): 12 to 163 s each on 4 vCPUs (AMD EPYC).", "ωB97X-D3(BJ) relaxations and vibrations, and single points in four functionals, in PySCF, 2 runs (15 to 19 atoms): 1,144 to 5,599 s each on 8 vCPUs (AMD EPYC).", "ωB97X-D3(BJ) relaxations and vibrations, and single points in four functionals, in PySCF (4 atoms): 16 s on 4 vCPUs (AMD EPYC).", "search for a reaction's path, with the learned potential OrbMol-v2, 3 runs (19 atoms): 563 to 715 s each on 16 vCPUs (AMD EPYC).", "ωB97X-D3(BJ) saddle search and vibrations, and single points in four functionals, in PySCF (19 atoms): 1,182 s on 8 vCPUs (AMD EPYC).", "ωB97X-D3(BJ) relaxation of a complex, its vibrations, and single points in four functionals, in PySCF (19 atoms): 1,627 s on 8 vCPUs (AMD EPYC).", "CCSD(T) in a triple-zeta basis, and MP2 in that and a quadruple-zeta one, in PySCF, 3 runs (15 to 19 atoms): 4,381 to 8,940 s each on 32 vCPUs (AMD EPYC).", "CCSD(T) in a triple-zeta basis, and MP2 in that and a quadruple-zeta one, in PySCF (4 atoms): 8 s on 4 vCPUs (AMD EPYC).", "ωB97X-D3(BJ) relaxations and vibrations, and single points in four functionals, in PySCF (19 atoms): 1,431 s on 16 vCPUs (AMD EPYC)."]}